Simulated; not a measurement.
{"reaction": "SiH3N(CH3)2 + Cl → SiH3N(CH2)(CH3) + HCl", "what": "Abstraction in the gas: Cl takes H from C.", "about": "One reaction of two uncharged molecules in the gas. The first is a precursor for atomic layer or chemical vapour deposition, a fragment of one or the product of its earlier exchanges, and the other a co-reactant, etchant, by-product or radical that it may meet. Such reactions run where doses overlap, and are only analogues of those on a surface. The reaction was listed by rule, so the same pair may react faster in another way, and its molecules may never have been made. Each is taken as a monomer, though some, such as BH3 and many of Al's, dimerise. Formulas show which atoms are joined, and no multiple bonds.", "method": {"program": "PySCF 2.15.1, in Gaussian basis sets with density fitting. Elements beyond Kr have scalar-relativistic core potentials, and lighter ones no relativity.", "search": "The learned potential OrbMol-v2 searched each molecule's shapes, conformers and spins. It sought the path from random guesses with the bonds half made, and by drawing the free molecules together, and followed each saddle down on both sides. Isomers of one complex are taken to interconvert freely.", "structures": "The lowest few forms of each molecule and the lowest path's saddles were relaxed in ωB97X-D3(BJ), in def2-TZVP with def2-SVP on C and H. So were that path's intermediates, and the reactants' complex and the deepest one where the potential binds them by over 34 kJ/mol, in one whole spin. That functional also gave the harmonic vibrations (by finite differences), the dipoles, the Mayer bond orders and the Hirshfeld charges, whose free atoms are spherical, spin-restricted Hartree–Fock ones.", "energies": "Single points on those structures in def2-TZVPD, with no counterpoise correction. ωB97M-V is the main method, and each molecule has the spin that is lowest in it. Open shells are unrestricted, and so is a singlet saddle, pair's complex or molecule with a partly filled d shell, where ωB97X-D3(BJ) finds that lower. Those states were tested for stability only in that functional, from which the others start. The d⁰ molecules of Cr, Ru and Os were tested too, unless a doubt says otherwise, but are taken as open shells only where all four functionals prefer that by 8 kJ/mol or more, since exact exchange favours it. Other singlet molecules are restricted and untested. r²SCAN has no exact exchange, and usually puts barriers too low. Spin–orbit coupling is left out, but for the levels of free O, OH and halogen atoms, which are from separate first-order PBE0 runs in our DFT code.", "CCSD(T)": "On restricted Hartree–Fock orbitals with a frozen core, in def2-TZVPP, plus MP2's change on going to def2-QZVPP. It isn't extrapolated to a complete basis. Transition metals' outer s and p shells, and the d shells of Ga to Br and In to I, are correlated in these valence bases with no counterpoise correction, which overbinds their saddles and complexes (by up to 26 kJ/mol, or 39%, in a few tests in MP2).", "thermal_terms": "Ideal gases at 1 bar, of rigid rotors with unscaled harmonic vibrations, each in one conformer. The entropy of modes under about 100 cm⁻¹ is damped by Grimme's formula. All the methods share these terms.", "rates": "Transition-state theory from the free reactants over each saddle, with Eckart's tunnelling. That is in series with their meeting, as hard spheres 5 Å across, and with the products' parting, by detailed balance with such a meeting (or for a single product, with its falling apart at kT/h). They're forward rates, in the limit of high pressure, with any complex in a steady state. An error of 10 kJ/mol changes one eightfold at 300 °C. The shared entropies' error can be tenfold too, and isn't in the spread."}, "known_errors": ["Against measurements on small molecules, ωB97M-V missed three of our five marks. Its reaction enthalpies are off by 7 kJ/mol on average (8%) in 27 cases with no transition metal, which passed, and by 20 (24%) in 14 with one, which missed. Its 16 rates of abstraction are off threefold on average, which passed. Its 12 other rates are off twentyfold, and their changes between like cases by 106%, which missed. The worst are its only two of transition metals: Ti(NMe2)4 with NH3 is ten million times too slow, for no known reason, and Fe(CO)4 with H2, which changes spin, 20,000 times too fast. Its 20 activation energies are off by 7 kJ/mol (42%), which missed. In that order CCSD(T), which lacks that Ti case, is off by 6%, 16%, elevenfold, eightfold and 21%. Four more cases have no calculated rate. Nearly all the rates are of silanes and germanes, and none is of Mo, W, Ru, Rh or Ir, nor of an exchange between centres, a silylation, an addition to an oxo or a transfer of O.", "In 47 random cases with a rate, most of them small, a separate search from other random starts gave one over ten times higher in 1 (2%), by 300,000 times, and over ten times lower in 2.", "DFT refines only the potential's lowest saddle for a stage, unless that fails. "], "molecules": {"SiH3N(CH3)2": {"spin": "singlet", "reacting_bonds": ["C–H 1.11 Å, order 0.96"], "charges_e": ["C -0.06"], "dipole_D": 1.06, "symmetry_number": 1}, "Cl": {"spin": "doublet", "dipole_D": 0.0, "symmetry_number": 1}, "SiH3N(CH2)(CH3)": {"spin": "doublet", "dipole_D": 0.97, "symmetry_number": 1}, "HCl": {"spin": "singlet", "reacting_bonds": ["Cl–H 1.28 Å, order 0.99"], "charges_e": ["Cl -0.13"], "dipole_D": 1.26, "symmetry_number": 1}}, "reaction_enthalpy_at_298_K_kJ_mol": {"ωB97M-V": -49.9, "PW6B95-D3(BJ)": -52.3, "PBE0-D3(BJ)": -54.0, "r²SCAN-D4": -63.3, "CCSD(T)": -44.1, "range": "19.2 kJ/mol, 36% of their mean size", "signs": "agree"}, "of_which_zero_point_kJ_mol": -18.7, "reaction_entropy_at_298_K_J_mol_K": 33.5, "ωB97M-V_reaction_free_energy_at_1_bar_kJ_mol": {"100 °C": -62.5, "200 °C": -66.1, "300 °C": -69.9, "400 °C": -73.7}, "paths": [{"whole_spin": "doublet", "tries": 88, "path": "The lowest found. A lower one may exist.", "stages": [{"no_barrier": "On the potential the free reactants can fall together into the products' complex with no barrier. ωB97X-D3(BJ) single points at 20 places on that approach, from +2 to -60 kJ/mol over those molecules in their lowest spins, show none over 4 kJ/mol, though one between two of them wouldn't show, and that functional and basis tend to bind more than ωB97M-V does."}], "lowest_complexes_found": [{"what": "the reactants' complex", "enthalpy_over_the_free_reactants_at_298_K_kJ_mol": {"ωB97M-V": -83.5, "PW6B95-D3(BJ)": -93.5, "PBE0-D3(BJ)": -96.4, "r²SCAN-D4": -111.7, "range": "28.2 kJ/mol, 29% of their mean size", "signs": "agree"}, "entropy_at_298_K_J_mol_K": -121.0, "parting": ["C–H 1.10 Å, order 0.95"], "forming": ["Cl–H 3.08 Å, order 0.00"], "other_bonds_between_the_two": ["N–Cl 2.39 Å, order 0.41", "Si–Cl 2.95 Å, order 0.14"], "charge_on_the_first_reactants_atoms_e": 0.26, "spin_on_them": 0.48}]}], "rates": {"no_saddle": "The methods enter only by the reaction's free energy, so their agreement says nothing of the rate's error.", "°C": [100, 200, 300, 400], "log10_rate_constant_cm3_per_molecule_and_s": {"hard spheres": [-9.3, -9.3, -9.3, -9.2]}, "ωB97M-V_log10_chance_per_collision": [0.0, 0.0, 0.0, 0.0], "ωB97M-V_limited_at_300_°C_by": "the reactants' meeting, so this is only a ceiling, and the need to line up can make the real rate far lower"}, "run_times": ["search over shapes, conformers and spins, with the learned potential OrbMol-v2, 3 runs (2 to 13 atoms): 10 to 25 s each on 4 vCPUs (AMD EPYC).", "ωB97X-D3(BJ) relaxations and vibrations, and single points in four functionals, in PySCF, 4 runs (1 to 13 atoms): 4 to 505 s each on 4 vCPUs (AMD EPYC).", "search for a reaction's path, with the learned potential OrbMol-v2 (14 atoms): 275 s on 16 vCPUs (AMD EPYC).", "ωB97X-D3(BJ) single points along a path, in PySCF (14 atoms): 424 s on 8 vCPUs (Intel Xeon).", "ωB97X-D3(BJ) relaxation of a complex, its vibrations, and single points in four functionals, in PySCF (14 atoms): 654 s on 8 vCPUs (AMD EPYC).", "CCSD(T) in a triple-zeta basis, and MP2 in that and a quadruple-zeta one, in PySCF, 2 runs (12 to 13 atoms): 349 to 1,474 s each on 8 vCPUs (AMD EPYC).", "CCSD(T) in a triple-zeta basis, and MP2 in that and a quadruple-zeta one, in PySCF, 2 runs (1 to 2 atoms): 4 s each on 4 vCPUs (AMD EPYC)."]}